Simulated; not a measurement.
{"material": "P-4m2 InGaAs₂(100) [zincblende (110)] on P4₂/nmc ZrO₂(100)", "family": "junctions of semiconductors and insulators", "design": {"substrate": "ZrO2 P4_2/nmc", "film": "InGaAs2", "fit": 1}, "method": "One abrupt interface between two stoichiometric slabs in vacuum, at 0 K, with the film strained to the substrate. Indices are on the axes of each space group's standard setting. Each crystal was relaxed beforehand in r²SCAN+rVV10 in VASP. The learned potential PET-MAD ranked its faces and endings, and with D3 chose the arrangement, and but for magnetic metals and some other magnets set the film's thinning and inner displacements and each slab's far face, which DFT holds as they are. r²SCAN+rVV10 in our DFT code (PAW, 480 eV, dipole correction) relaxed up to 6 Å on each side of the interface, and the same atoms of each slab alone, for up to three pairs of endings. The values are those of the pair with the highest work of separation less the cost of its two cuts, which is the potential's less what the bare slabs gain in DFT. Band edges are those of the unstrained bulk crystals in HSE06, plus any spin–orbit shift from r²SCAN in VASP, lined up by the atoms' potentials in each slab's middle, and followed to the interface along any field there.", "check_against_measurements": {"summary": "The valence offsets were compared with published measurements on 103 pairs, whatever face was measured, and the conduction offsets on 40, many of them derived from measured gaps. They were 0.91 and 0.93 eV off (root mean square). Half of the valence offsets were within 0.38 eV, but 19 missed by over 1 eV, and the worst by 3.9 eV. Sorted afterwards, those with a face that is said to be made neutral by a partly filled plane, or with a warning of a field, did no better than predicting no change, and those with a gap of over 6 eV were about 1.2 eV off. The work and the dipole are unchecked. About a fifth of the library was added after this comparison: most of its magnets, ordered alloys and semimetals, every crystal of over 24 atoms, and those with Pr, Nd or a noble gas.", "properties": {"valence offset": {"bar": "missed, with a mean error in a change of 0.92 eV, against a bar of 0.35 and 1.76 for predicting no change", "least_change_taken_as_resolved": "0.95 eV"}, "conduction offset": {"bar": "missed, with a mean error in a change of 0.70 eV, against a bar of 0.35 and 1.42 for predicting no change", "least_change_taken_as_resolved": "0.95 eV"}}}, "warnings": ["Under this face, InGaAs₂'s ordered cell has planes with unlike shares of In and Ga, where a random alloy's are alike. So its bare levels and the values belong to this ordering and ending, and needn't be the alloy's.", "InGaAs₂ is a small ordered cell, which stands for a crystal whose mixed atoms are usually disordered. Its gap and band edges may differ from a random one's by a few tenths of an eV.", "Nothing tests how far the two crystals would react in time, or whether this interface could be grown. Other faces, endings or oxygen contents can give very different values."], "caution": "Some of these results are doubtful; see the notes after them.", "substrate": {"formula": "ZrO2", "space_group": "P4_2/nmc", "lattice_lengths_A": [3.596, 3.596, 5.201], "face": "(100)", "cells_in_the_ending": 1, "outer_planes_before_relaxing": "ZrO₂, ZrO₂ at 1.8 Å", "on_the_relaxed_bare_face": "each element's outermost atom lies at a depth of 0.0 Å for O and 0.3 Å for Zr", "hse06_gap_eV": 5.69, "r2scan_rvv10_gap_without_spin_orbit_coupling_eV": 4.58, "spin_orbit_coupling_included": true, "bare_ionisation_energy_eV": 7.11, "bare_electron_affinity_eV": 1.42}, "film": {"formula": "InGaAs2", "space_group": "P-4m2", "lattice_lengths_A": [4.129, 4.129, 5.929], "face": "(100)", "cells_in_the_ending": 1, "outer_planes_before_relaxing": "GaAs, InAs at 2.1 Å", "on_the_relaxed_bare_face": "each element's outermost atom lies at a depth of 0.0 Å for As, 0.8 Å for Ga and 2.2 Å for In", "note": "The lattice lengths are the unstrained crystal's, and the bare levels the strained film's.", "hse06_gap_eV": 0.56, "r2scan_rvv10_gap_without_spin_orbit_coupling_eV": 0.33, "spin_orbit_coupling_included": true, "bare_ionisation_energy_eV": 5.2, "bare_electron_affinity_eV": 4.65}, "fit": "3 cells of InGaAs₂(100) on 4 of ZrO₂(100), with [011] along [010], in 74.8 Å² and 204 atoms; the film is strained by +2.5% and −0.6% in the plane and −0.3% along its normal", "values": {"valence_offset_eV": 3.15, "conduction_offset_eV": -1.99, "work_of_separation_J_per_m2": 0.66, "shortest_distance_across_A": 1.81, "interface_dipole_eV": 1.24, "alignment": "straddling (type I), with the lower conduction edge in InGaAs₂ and the higher valence edge in InGaAs₂"}, "standard_errors": {}, "definitions": {"valence_offset_eV": "The film's valence edge less the substrate's.", "conduction_offset_eV": "The film's conduction edge less the substrate's.", "work_of_separation_J_per_m2": "The energy to part the interface into two relaxed slabs, with the film still strained.", "shortest_distance_across_A": "The shortest distance between an atom of the substrate and one of the film.", "interface_dipole_eV": "How far joining raises the film's levels against the substrate's, from where a common vacuum level puts them."}, "search": ["the learned potential PET-MAD, with D3's dispersion, relaxed 32 placings of 2 pairs of endings, and has a work of separation of 0.67 J/m² for this one", "ZrO₂ ends, before relaxing and in one cell of its face, in ZrO₂, ZrO₂ at 1.8 Å", "InGaAs₂ ends, before relaxing and in one cell of its face, in GaAs, InAs at 2.1 Å", "InGaAs₂'s indices are on its ordered cell's axes, and its (100) is the (110) face of its parent zincblende"], "other_endings": ["in the same DFT with InGaAs₂ ending in InAs, GaAs at 2.1 Å, which ranks 0.07 J/m² behind: valence offset +3.39 eV, conduction offset −1.74 eV, dipole +1.24 eV and work of separation 0.59 J/m², with a bare ionisation energy of 4.96 eV for InGaAs₂ and In–O nearest across (its joined cell's furthest atom, of O, moved 0.80 Å)"], "bonding": "shortest distance across 1.81 Å (Ga–O, the film's atom first); contacts within 1.17 times their covalent radii and 0.7 Å of both atoms' shortest: Ga–O 1.3 per nm² at 1.81 Å, As–Zr 2.7 per nm² at 2.97–3.07 Å", "structure": {"cell_A": [[7.192, 0.0, 0.0], [0.0, 10.402, 0.0], [0.0, 0.0, 57.6]], "symbols": "Zr O O Zr O O Zr O O Zr O O Zr O O Zr O O Zr O O Zr O O Zr O O Zr O O Zr O O Zr O O Zr O O Zr O O Zr O O Zr O O Zr O O Zr O O Zr O O Zr O O Zr O O Zr O O Zr O O Zr O O Zr O O Zr O O Zr O O Zr O O Zr O O Zr O O Zr O O Zr O O Zr O O Zr O O Zr O O Zr O O Zr O O Zr O O Zr O O Zr O O Zr O O Zr O O Zr O O Zr O O In As Ga As In As Ga As In As Ga As In As Ga As In As Ga As In As Ga As In As Ga As In As Ga As In As Ga As In As Ga As In As Ga As In As Ga As In As Ga As In As Ga As In As Ga As In As Ga As In As Ga As In As Ga As", "substrate_atoms": 132, "positions_from_the_learned_potential_A": [[7.19, 2.11, 7.22], [1.8, 0.98, 6.88], [1.8, 3.43, 6.93], [1.8, 9.96, 8.48], [0.0, 0.75, 8.74], [7.19, 3.39, 8.77], [0.0, 2.55, 10.71], [1.8, 1.6, 10.7], [1.8, 4.19, 10.55], [1.8, 0.0, 12.39], [0.0, 1.04, 12.39], [0.0, 3.64, 12.39], [0.0, 2.6, 14.19], [1.8, 1.56, 14.19], [1.8, 4.16, 14.19], [1.8, 0.0, 15.99], [0.0, 1.04, 15.99], [0.0, 3.64, 15.99], [0.0, 2.6, 17.78], [1.8, 1.56, 17.78], [1.8, 4.16, 17.78], [1.8, 0.0, 19.58], [0.0, 1.04, 19.58], [0.0, 3.64, 19.58], [0.02, 2.56, 21.34], [1.8, 1.55, 21.34], [1.81, 4.12, 21.29], [1.81, 10.18, 23.39], [7.13, 0.89, 23.15], [0.33, 3.58, 23.29], [7.09, 2.22, 24.79], [1.79, 1.42, 24.89], [3.35, 3.16, 26.56], [7.19, 7.31, 7.22], [1.8, 6.18, 6.88], [1.8, 8.63, 6.93], [1.8, 4.76, 8.48], [0.0, 5.95, 8.74], [7.19, 8.59, 8.77], [0.0, 7.75, 10.71], [1.8, 6.8, 10.7], [1.8, 9.39, 10.55], [1.8, 5.2, 12.39], [0.0, 6.24, 12.39], [0.0, 8.84, 12.39], [0.0, 7.8, 14.19], [1.8, 6.76, 14.19], [1.8, 9.36, 14.19], [1.8, 5.2, 15.99], [0.0, 6.24, 15.99], [0.0, 8.84, 15.99], [0.0, 7.8, 17.78], [1.8, 6.76, 17.78], [1.8, 9.36, 17.78], [1.8, 5.2, 19.58], [0.0, 6.24, 19.58], [0.0, 8.84, 19.58], [7.16, 7.77, 21.29], [1.8, 6.7, 21.46], [1.82, 9.35, 21.39], [1.81, 5.19, 23.04], [7.08, 6.19, 23.09], [0.02, 8.75, 23.12], [0.0, 7.53, 24.71], [1.75, 6.26, 24.84], [1.71, 8.86, 25.01], [3.6, 2.11, 7.22], [5.39, 0.98, 6.88], [5.39, 3.43, 6.93], [5.39, 9.96, 8.48], [3.6, 0.75, 8.74], [3.59, 3.39, 8.77], [3.6, 2.55, 10.71], [5.39, 1.6, 10.7], [5.39, 4.19, 10.55], [5.39, 0.0, 12.39], [3.6, 1.04, 12.39], [3.6, 3.64, 12.39], [3.6, 2.6, 14.19], [5.39, 1.56, 14.19], [5.39, 4.16, 14.19], [5.39, 0.0, 15.99], [3.6, 1.04, 15.99], [3.6, 3.64, 15.99], [3.6, 2.6, 17.78], [5.39, 1.56, 17.78], [5.39, 4.16, 17.78], [5.39, 0.0, 19.58], [3.6, 1.04, 19.58], [3.6, 3.64, 19.58], [3.58, 2.55, 21.36], [5.4, 1.63, 21.27], [5.41, 4.18, 21.49], [5.36, 10.1, 23.39], [3.64, 0.87, 23.15], [3.36, 3.61, 23.3], [3.74, 2.3, 24.9], [5.42, 1.07, 25.06], [5.48, 3.57, 24.8], [3.6, 7.31, 7.22], [5.39, 6.18, 6.88], [5.39, 8.63, 6.93], [5.39, 4.76, 8.48], [3.6, 5.95, 8.74], [3.59, 8.59, 8.77], [3.6, 7.75, 10.71], [5.39, 6.8, 10.7], [5.39, 9.39, 10.55], [5.39, 5.2, 12.39], [3.6, 6.24, 12.39], [3.6, 8.84, 12.39], [3.6, 7.8, 14.19], [5.39, 6.76, 14.19], [5.39, 9.36, 14.19], [5.39, 5.2, 15.99], [3.6, 6.24, 15.99], [3.6, 8.84, 15.99], [3.6, 7.8, 17.78], [5.39, 6.76, 17.78], [5.39, 9.36, 17.78], [5.39, 5.2, 19.58], [3.6, 6.24, 19.58], [3.6, 8.84, 19.58], [3.61, 7.81, 21.32], [5.38, 6.83, 21.19], [5.36, 9.37, 21.41], [5.39, 4.97, 23.41], [3.7, 6.19, 23.16], [3.53, 8.72, 23.22], [3.61, 7.45, 24.85], [5.41, 6.33, 25.1], [5.41, 8.77, 24.92], [5.94, 4.13, 50.1], [3.61, 3.19, 50.72], [2.69, 3.86, 48.54], [0.39, 2.92, 48.5], [6.28, 3.9, 46.41], [3.78, 3.08, 46.42], [2.69, 3.88, 44.36], [0.39, 2.93, 44.36], [6.28, 3.88, 42.3], [3.79, 3.05, 42.3], [2.69, 3.88, 40.24], [0.39, 2.93, 40.24], [6.28, 3.88, 38.19], [3.79, 3.05, 38.18], [2.69, 3.88, 36.13], [0.39, 2.93, 36.13], [6.28, 3.88, 34.07], [3.79, 3.05, 34.07], [2.65, 3.88, 32.03], [0.33, 2.94, 31.95], [6.21, 3.83, 29.79], [3.73, 3.07, 30.01], [2.57, 3.9, 28.0], [0.26, 2.9, 27.65], [1.14, 7.6, 50.1], [6.01, 6.65, 50.72], [5.08, 7.33, 48.54], [2.78, 6.38, 48.5], [1.49, 7.37, 46.41], [6.18, 6.55, 46.42], [5.08, 7.35, 44.36], [2.79, 6.39, 44.36], [1.48, 7.35, 42.3], [6.19, 6.52, 42.3], [5.08, 7.35, 40.24], [2.79, 6.39, 40.24], [1.48, 7.35, 38.19], [6.19, 6.52, 38.18], [5.08, 7.35, 36.13], [2.79, 6.39, 36.13], [1.48, 7.35, 34.07], [6.19, 6.52, 34.07], [5.08, 7.34, 32.04], [2.77, 6.4, 31.98], [1.56, 7.37, 29.82], [6.29, 6.47, 30.05], [4.83, 7.57, 28.5], [2.82, 6.48, 27.69], [3.54, 0.67, 50.1], [1.21, 10.12, 50.72], [0.29, 0.4, 48.54], [5.18, 9.85, 48.5], [3.88, 0.43, 46.41], [1.38, 10.02, 46.42], [0.29, 0.41, 44.36], [5.18, 9.86, 44.36], [3.88, 0.41, 42.3], [1.4, 9.99, 42.3], [0.29, 0.41, 40.24], [5.18, 9.86, 40.24], [3.88, 0.41, 38.19], [1.4, 9.99, 38.18], [0.29, 0.41, 36.13], [5.18, 9.86, 36.13], [3.88, 0.41, 34.07], [1.4, 9.99, 34.07], [0.26, 0.42, 32.05], [5.15, 9.86, 32.0], [3.91, 0.44, 29.87], [1.42, 9.99, 30.03], [7.14, 0.56, 28.37], [5.05, 9.87, 27.69]], "relaxed_positions_A": [[7.19, 2.11, 7.22], [1.8, 0.98, 6.88], [1.8, 3.43, 6.93], [1.8, 9.96, 8.48], [0.0, 0.75, 8.74], [7.19, 3.39, 8.77], [0.0, 2.55, 10.71], [1.8, 1.6, 10.7], [1.8, 4.19, 10.55], [1.8, 0.0, 12.39], [0.0, 1.04, 12.39], [0.0, 3.64, 12.39], [0.0, 2.6, 14.19], [1.8, 1.56, 14.19], [1.8, 4.16, 14.19], [1.8, 0.0, 15.99], [0.0, 1.04, 15.99], [0.0, 3.64, 15.99], [0.0, 2.6, 17.78], [1.8, 1.56, 17.78], [1.8, 4.16, 17.78], [1.8, 0.0, 19.58], [0.0, 1.04, 19.58], [0.0, 3.64, 19.58], [0.02, 2.56, 21.35], [1.8, 1.55, 21.33], [1.81, 4.11, 21.29], [1.81, 10.18, 23.4], [7.12, 0.9, 23.14], [0.33, 3.58, 23.3], [7.08, 2.21, 24.79], [1.79, 1.39, 24.88], [3.36, 3.16, 26.56], [7.19, 7.31, 7.22], [1.8, 6.18, 6.88], [1.8, 8.63, 6.93], [1.8, 4.76, 8.48], [0.0, 5.95, 8.74], [7.19, 8.59, 8.77], [0.0, 7.75, 10.71], [1.8, 6.8, 10.7], [1.8, 9.39, 10.55], [1.8, 5.2, 12.39], [0.0, 6.24, 12.39], [0.0, 8.84, 12.39], [0.0, 7.8, 14.19], [1.8, 6.76, 14.19], [1.8, 9.36, 14.19], [1.8, 5.2, 15.99], [0.0, 6.24, 15.99], [0.0, 8.84, 15.99], [0.0, 7.8, 17.78], [1.8, 6.76, 17.78], [1.8, 9.36, 17.78], [1.8, 5.2, 19.58], [0.0, 6.24, 19.58], [0.0, 8.84, 19.58], [7.15, 7.78, 21.3], [1.8, 6.7, 21.45], [1.81, 9.35, 21.39], [1.8, 5.19, 23.04], [7.07, 6.19, 23.08], [0.01, 8.76, 23.14], [-0.01, 7.51, 24.72], [1.74, 6.25, 24.83], [1.72, 8.84, 25.0], [3.6, 2.11, 7.22], [5.39, 0.98, 6.88], [5.39, 3.43, 6.93], [5.39, 9.96, 8.48], [3.6, 0.75, 8.74], [3.59, 3.39, 8.77], [3.6, 2.55, 10.71], [5.39, 1.6, 10.7], [5.39, 4.19, 10.55], [5.39, 0.0, 12.39], [3.6, 1.04, 12.39], [3.6, 3.64, 12.39], [3.6, 2.6, 14.19], [5.39, 1.56, 14.19], [5.39, 4.16, 14.19], [5.39, 0.0, 15.99], [3.6, 1.04, 15.99], [3.6, 3.64, 15.99], [3.6, 2.6, 17.78], [5.39, 1.56, 17.78], [5.39, 4.16, 17.78], [5.39, 0.0, 19.58], [3.6, 1.04, 19.58], [3.6, 3.64, 19.58], [3.58, 2.55, 21.37], [5.4, 1.63, 21.25], [5.41, 4.18, 21.49], [5.36, 10.09, 23.4], [3.65, 0.88, 23.13], [3.35, 3.61, 23.32], [3.73, 2.29, 24.91], [5.42, 1.06, 25.06], [5.48, 3.54, 24.78], [3.6, 7.31, 7.22], [5.39, 6.18, 6.88], [5.39, 8.63, 6.93], [5.39, 4.76, 8.48], [3.6, 5.95, 8.74], [3.59, 8.59, 8.77], [3.6, 7.75, 10.71], [5.39, 6.8, 10.7], [5.39, 9.39, 10.55], [5.39, 5.2, 12.39], [3.6, 6.24, 12.39], [3.6, 8.84, 12.39], [3.6, 7.8, 14.19], [5.39, 6.76, 14.19], [5.39, 9.36, 14.19], [5.39, 5.2, 15.99], [3.6, 6.24, 15.99], [3.6, 8.84, 15.99], [3.6, 7.8, 17.78], [5.39, 6.76, 17.78], [5.39, 9.36, 17.78], [5.39, 5.2, 19.58], [3.6, 6.24, 19.58], [3.6, 8.84, 19.58], [3.61, 7.81, 21.33], [5.38, 6.83, 21.19], [5.36, 9.36, 21.41], [5.38, 4.97, 23.42], [3.69, 6.2, 23.15], [3.54, 8.74, 23.23], [3.58, 7.45, 24.85], [5.4, 6.31, 25.09], [5.4, 8.75, 24.93], [5.96, 4.16, 50.1], [3.63, 3.21, 50.72], [2.71, 3.89, 48.53], [0.41, 2.94, 48.5], [6.3, 3.92, 46.4], [3.8, 3.1, 46.42], [2.71, 3.9, 44.36], [0.41, 2.95, 44.36], [6.3, 3.9, 42.3], [3.81, 3.08, 42.3], [2.71, 3.9, 40.24], [0.41, 2.95, 40.24], [6.3, 3.9, 38.18], [3.81, 3.08, 38.18], [2.71, 3.9, 36.12], [0.41, 2.95, 36.13], [6.3, 3.9, 34.07], [3.81, 3.08, 34.06], [2.67, 3.9, 32.04], [0.35, 2.96, 31.94], [6.23, 3.86, 29.79], [3.75, 3.1, 30.01], [2.59, 3.94, 28.0], [0.28, 2.93, 27.64], [1.16, 7.62, 50.1], [6.03, 6.68, 50.72], [5.1, 7.36, 48.53], [2.8, 6.41, 48.5], [1.51, 7.39, 46.4], [6.2, 6.57, 46.42], [5.1, 7.37, 44.36], [2.81, 6.42, 44.36], [1.5, 7.37, 42.3], [6.21, 6.54, 42.3], [5.1, 7.37, 40.24], [2.81, 6.42, 40.24], [1.5, 7.37, 38.18], [6.21, 6.54, 38.18], [5.1, 7.37, 36.12], [2.81, 6.42, 36.13], [1.5, 7.37, 34.07], [6.21, 6.54, 34.06], [5.1, 7.36, 32.05], [2.79, 6.42, 31.97], [1.59, 7.39, 29.81], [6.33, 6.49, 30.05], [4.88, 7.61, 28.5], [2.88, 6.5, 27.68], [3.56, 0.69, 50.1], [1.23, 10.14, 50.72], [0.31, 0.42, 48.53], [5.2, 9.87, 48.5], [3.9, 0.45, 46.4], [1.4, 10.04, 46.42], [0.31, 0.43, 44.36], [5.2, 9.88, 44.36], [3.9, 0.43, 42.3], [1.42, 10.01, 42.3], [0.31, 0.43, 40.24], [5.2, 9.88, 40.24], [3.9, 0.43, 38.18], [1.42, 10.01, 38.18], [0.31, 0.43, 36.12], [5.2, 9.88, 36.13], [3.9, 0.43, 34.07], [1.42, 10.01, 34.06], [0.28, 0.45, 32.06], [5.18, 9.88, 32.0], [3.93, 0.47, 29.89], [1.44, 10.02, 30.03], [7.16, 0.6, 28.38], [5.06, 9.92, 27.7]], "largest_force_eV_per_A": 0.032}, "notes_on_the_results": {"warnings": ["The joined cell has rearranged, moving an atom of O in ZrO₂ by 2.4 Å, and another search could end elsewhere.", "The crystals have begun to react or mix, and the values include that. These atoms have lost at least half of their shortest bonds to their own crystal, and are bonded to the other: 1 O of ZrO₂ (from Zr to Ga)."]}, "run_times": ["structure search with the learned potential PET-MAD and D3 (204 atoms): 564 s on 16 vCPUs (AMD EPYC).", "r²SCAN+rVV10 potentials and edges of a bulk crystal in our DFT code, 2 runs (4 to 6 atoms): 4 to 6 s each on 16 vCPUs (AMD EPYC).", "HSE06 band edges of a bulk crystal in our DFT code, 2 runs (4 to 6 atoms): 6 to 7 s each on 16 vCPUs (AMD EPYC).", "r²SCAN+rVV10 relaxation of a slab in our DFT code, 5 runs (72 to 204 atoms): 64 to 897 s each on 16 vCPUs (AMD EPYC, Intel Xeon).", "r²SCAN+rVV10 single point of a slab in our DFT code, 5 runs (72 to 204 atoms): 53 to 524 s each on 16 vCPUs (AMD EPYC)."]}